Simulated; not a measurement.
{"material": "Ia-3 Lu₂O₃(100) on P4/nmm SnO(001)", "family": "junctions of semiconductors and insulators", "design": {"substrate": "SnO", "film": "Lu2O3", "fit": 1}, "method": "One abrupt interface between two stoichiometric slabs in vacuum, at 0 K, with the film strained to the substrate. Indices are on the axes of each space group's standard setting. Each crystal was relaxed beforehand in r²SCAN+rVV10 in VASP. The learned potential PET-MAD ranked its faces and endings, and with D3 chose the arrangement, and but for magnetic metals and some other magnets set the film's thinning and inner displacements and each slab's far face, which DFT holds as they are. r²SCAN+rVV10 in our DFT code (PAW, 480 eV, dipole correction) relaxed up to 6 Å on each side of the interface, and the same atoms of each slab alone, for up to three pairs of endings. The values are those of the pair with the highest work of separation less the cost of its two cuts, which is the potential's less what the bare slabs gain in DFT. Band edges are those of the unstrained bulk crystals in HSE06, plus any spin–orbit shift from r²SCAN in VASP, lined up by the atoms' potentials in each slab's middle, and followed to the interface along any field there.", "check_against_measurements": {"summary": "The valence offsets were compared with published measurements on 103 pairs, whatever face was measured, and the conduction offsets on 40, many of them derived from measured gaps. They were 0.91 and 0.93 eV off (root mean square). Half of the valence offsets were within 0.38 eV, but 19 missed by over 1 eV, and the worst by 3.9 eV. Sorted afterwards, those with a face that is said to be made neutral by a partly filled plane, or with a warning of a field, did no better than predicting no change, and those with a gap of over 6 eV were about 1.2 eV off. The work and the dipole are unchecked. About a fifth of the library was added after this comparison: most of its magnets, ordered alloys and semimetals, every crystal of over 24 atoms, and those with Pr, Nd or a noble gas.", "properties": {"valence offset": {"bar": "missed, with a mean error in a change of 0.92 eV, against a bar of 0.35 and 1.76 for predicting no change", "least_change_taken_as_resolved": "0.95 eV"}, "conduction offset": {"bar": "missed, with a mean error in a change of 0.70 eV, against a bar of 0.35 and 1.42 for predicting no change", "least_change_taken_as_resolved": "0.95 eV"}}}, "warnings": ["The 4f electrons of Lu are held in the core, as for a trivalent atom, by pslibrary's PAW files with an added f projector that was set by agreement with VASP.", "Only those faces of Lu₂O₃ that have small cells were tried, so it may have one of lower energy.", "Nothing tests how far the two crystals would react in time, or whether this interface could be grown. Other faces, endings or oxygen contents can give very different values."], "caution": "Some of these results are doubtful; see the notes after them.", "substrate": {"formula": "SnO", "space_group": "P4/nmm", "face": "(001)", "cells_in_the_ending": 1, "outer_planes_before_relaxing": "Sn, O₂ at 1.2 Å, Sn at 2.3 Å", "on_the_relaxed_bare_face": "each element's outermost atom lies at a depth of 0.0 Å for Sn and 1.2 Å for O", "hse06_gap_eV": 0.24, "r2scan_rvv10_gap_without_spin_orbit_coupling_eV": -0.01, "spin_orbit_coupling_included": true, "bare_ionisation_energy_eV": 4.38, "bare_electron_affinity_eV": 4.14}, "film": {"formula": "Lu2O3", "space_group": "Ia-3", "face": "(100)", "cells_in_the_ending": 1, "outer_planes_before_relaxing": "O₂, Lu₂ at 1.2 Å, Lu₂ at 1.6 Å, O₆ at 2.4 Å (the cut goes through a plane of O₈, and leaves it partly filled, with O₂)", "on_the_relaxed_bare_face": "each element's outermost atom lies at a depth of 0.0 Å for O and 1.0 Å for Lu", "note": "The lattice lengths are the unstrained crystal's, and the bare levels the strained film's.", "hse06_gap_eV": 5.72, "r2scan_rvv10_gap_without_spin_orbit_coupling_eV": 4.64, "spin_orbit_coupling_included": true, "bare_ionisation_energy_eV": 7.8, "bare_electron_affinity_eV": 2.08}, "fit": "1 cell of Lu₂O₃(100) on 8 of SnO(001), with [010] along [110], in 115.4 Å² and 320 atoms; the film is strained by +4.9% and +4.9% in the plane and −5.5% along its normal", "values": {"valence_offset_eV": -3.98, "conduction_offset_eV": 1.5, "work_of_separation_J_per_m2": 0.68, "shortest_distance_across_A": 2.21, "interface_dipole_eV": -0.56, "alignment": "straddling (type I), with the lower conduction edge in SnO and the higher valence edge in SnO"}, "standard_errors": {}, "definitions": {"valence_offset_eV": "The film's valence edge less the substrate's.", "conduction_offset_eV": "The film's conduction edge less the substrate's.", "work_of_separation_J_per_m2": "The energy to part the interface into two relaxed slabs, with the film still strained.", "shortest_distance_across_A": "The shortest distance between an atom of the substrate and one of the film.", "interface_dipole_eV": "How far joining raises the film's levels against the substrate's, from where a common vacuum level puts them."}, "search": ["the learned potential PET-MAD, with D3's dispersion, relaxed 32 placings of 2 pairs of endings, and has a work of separation of 0.76 J/m² for this one", "SnO ends, before relaxing and in one cell of its face, in Sn, O₂ at 1.2 Å, Sn at 2.3 Å", "Lu₂O₃ ends, before relaxing and in one cell of its face, in O₂, Lu₂ at 1.2 Å, Lu₂ at 1.6 Å, O₆ at 2.4 Å (the cut goes through a plane of O₈, and leaves it partly filled, with O₂)"], "other_endings": ["in the same DFT with Lu₂O₃ ending in O, Lu₂ at 1.2 Å, Lu₂ at 1.6 Å, O₇ at 2.4 Å (the cut goes through a plane of O₈, and leaves it partly filled, with O), which ranks 0.12 J/m² behind: valence offset −2.32 eV, conduction offset +3.15 eV, dipole −0.41 eV and work of separation 0.65 J/m², with a bare ionisation energy of 6.29 eV for Lu₂O₃ and O–Sn nearest across (its joined cell's furthest atom, of Sn, moved 0.51 Å; less sure, for states deep in a bare slab's gap)"], "bonding": "shortest distance across 2.21 Å (O–Sn, the film's atom first); contacts within 1.17 times their covalent radii and 0.7 Å of both atoms' shortest: O–Sn 1.7 per nm² at 2.21 Å, Lu–Sn 5.2 per nm² at 3.20–3.62 Å", "structure": {"cell_A": [[7.594, 7.594, 0.0], [-7.594, 7.594, 0.0], [0.0, 0.0, 60.48]], "symbols": "Sn O O Sn Sn O O Sn Sn O O Sn Sn O O Sn Sn O O Sn Sn O O Sn Sn O O Sn Sn O O Sn Sn O O Sn Sn O O Sn Sn O O Sn Sn O O Sn Sn O O Sn Sn O O Sn Sn O O Sn Sn O O Sn Sn O O Sn Sn O O Sn Sn O O Sn Sn O O Sn Sn O O Sn Sn O O Sn Sn O O Sn Sn O O Sn Sn O O Sn Sn O O Sn Sn O O Sn Sn O O Sn Sn O O Sn Sn O O Sn Sn O O Sn Sn O O Sn Sn O O Sn Sn O O Sn Sn O O Sn Sn O O Sn Sn O O Sn Sn O O Sn Sn O O Sn Sn O O Sn O O Lu Lu Lu Lu O O O O O O O O O O Lu Lu Lu Lu Lu Lu Lu Lu O O O O O O O O O O O O Lu Lu Lu Lu Lu Lu Lu Lu O O O O O O O O O O O O Lu Lu Lu Lu Lu Lu Lu Lu O O O O O O O O O O O O Lu Lu Lu Lu Lu Lu Lu Lu O O O O O O O O O O O O Lu Lu Lu Lu Lu Lu Lu Lu O O O O O O O O O O O O Lu Lu Lu Lu Lu Lu Lu Lu O O O O O O O O O O O O Lu Lu Lu Lu Lu Lu Lu Lu O O O O O O O O O O Lu Lu Lu Lu O O", "substrate_atoms": 160, "positions_from_the_learned_potential_A": [[-3.8, 5.7, 7.8], [3.79, 11.4, 8.96], [-1.9, 5.7, 8.96], [-1.9, 3.8, 10.11], [-3.8, 5.7, 12.7], [-3.8, 3.8, 13.85], [-1.9, 5.7, 13.85], [-1.9, 3.8, 15.01], [-3.8, 5.7, 17.47], [-3.8, 3.8, 18.62], [-1.9, 5.7, 18.62], [-1.9, 3.8, 19.78], [-3.8, 5.7, 22.24], [-3.8, 3.8, 23.39], [-1.9, 5.7, 23.39], [-1.9, 3.8, 24.55], [-3.68, 5.69, 27.26], [3.79, 11.36, 28.39], [-1.79, 5.41, 28.28], [-1.84, 3.69, 29.45], [-3.8, 9.5, 7.8], [-3.8, 7.6, 8.96], [-1.9, 9.5, 8.96], [-1.9, 7.6, 10.11], [-3.8, 9.49, 12.7], [-3.8, 7.59, 13.85], [-1.9, 9.49, 13.85], [-1.9, 7.59, 15.01], [-3.8, 9.49, 17.47], [-3.8, 7.59, 18.62], [-1.9, 9.49, 18.62], [-1.9, 7.59, 19.78], [-3.8, 9.49, 22.24], [-3.8, 7.59, 23.39], [-1.9, 9.49, 23.39], [-1.9, 7.59, 24.55], [-3.69, 9.49, 27.29], [-3.73, 7.47, 28.5], [-1.89, 9.5, 28.58], [-2.11, 7.75, 29.91], [-0.0, 1.9, 7.8], [7.59, 7.6, 8.96], [1.89, 1.9, 8.96], [-5.7, 7.6, 10.11], [0.0, 1.9, 12.7], [0.0, 0.0, 13.85], [1.9, 1.9, 13.85], [-5.7, 7.59, 15.01], [0.0, 1.9, 17.47], [0.0, 0.0, 18.62], [1.9, 1.9, 18.62], [-5.7, 7.59, 19.78], [0.0, 1.9, 22.24], [0.0, 0.0, 23.39], [1.9, 1.9, 23.39], [-5.7, 7.59, 24.55], [0.09, 1.87, 27.19], [0.01, 0.02, 28.4], [-5.6, 9.35, 28.31], [-5.69, 7.54, 29.48], [-0.0, 5.7, 7.8], [-0.01, 3.8, 8.96], [1.89, 5.7, 8.96], [1.89, 3.8, 10.11], [-0.0, 5.7, 12.7], [0.0, 3.8, 13.85], [1.9, 5.7, 13.85], [1.9, 3.8, 15.01], [-0.0, 5.7, 17.47], [0.0, 3.8, 18.62], [1.9, 5.7, 18.62], [1.9, 3.8, 19.78], [-0.0, 5.7, 22.24], [0.0, 3.8, 23.39], [1.9, 5.7, 23.39], [1.9, 3.8, 24.55], [0.08, 5.67, 27.31], [0.13, 3.63, 28.47], [1.89, 5.69, 28.7], [2.0, 3.69, 29.55], [-0.0, 9.5, 7.8], [-0.01, 7.6, 8.96], [1.89, 9.5, 8.96], [1.89, 7.6, 10.11], [0.0, 9.49, 12.7], [0.0, 7.59, 13.85], [1.9, 9.49, 13.85], [1.9, 7.59, 15.01], [0.0, 9.49, 17.47], [0.0, 7.59, 18.62], [1.9, 9.49, 18.62], [1.9, 7.59, 19.78], [0.0, 9.49, 22.24], [0.0, 7.59, 23.39], [1.9, 9.49, 23.39], [1.9, 7.59, 24.55], [-0.09, 9.49, 27.28], [0.16, 7.6, 28.22], [1.8, 9.64, 28.32], [1.79, 7.69, 29.55], [-0.0, 13.29, 7.8], [-0.01, 11.4, 8.96], [1.89, 13.29, 8.96], [1.89, 11.4, 10.11], [-0.0, 13.29, 12.7], [-0.0, 11.39, 13.85], [1.9, 13.29, 13.85], [1.9, 11.39, 15.01], [-0.0, 13.29, 17.47], [-0.0, 11.39, 18.62], [1.9, 13.29, 18.62], [1.9, 11.39, 19.78], [-0.0, 13.29, 22.24], [-0.0, 11.39, 23.39], [1.9, 13.29, 23.39], [1.9, 11.39, 24.55], [-0.1, 13.31, 27.26], [-0.05, 11.53, 28.5], [-5.68, 5.7, 28.38], [1.91, 11.45, 29.48], [3.79, 5.7, 7.8], [3.79, 3.8, 8.96], [5.69, 5.7, 8.96], [-1.9, 11.4, 10.11], [3.8, 5.7, 12.7], [3.8, 3.8, 13.85], [5.7, 5.7, 13.85], [-1.9, 11.39, 15.01], [3.8, 5.7, 17.47], [3.8, 3.8, 18.62], [5.7, 5.7, 18.62], [-1.9, 11.39, 19.78], [3.8, 5.7, 22.24], [3.8, 3.8, 23.39], [5.7, 5.7, 23.39], [-1.9, 11.39, 24.55], [3.71, 5.71, 27.3], [3.64, 3.79, 28.23], [5.59, 5.98, 28.24], [-1.67, 11.25, 29.9], [3.79, 9.5, 7.8], [3.79, 7.6, 8.96], [5.69, 9.5, 8.96], [5.69, 7.6, 10.11], [3.8, 9.49, 12.7], [3.8, 7.59, 13.85], [-1.9, 1.9, 13.85], [5.7, 7.59, 15.01], [3.8, 9.49, 17.47], [3.8, 7.59, 18.62], [-1.9, 1.9, 18.62], [5.7, 7.59, 19.78], [3.8, 9.49, 22.24], [3.8, 7.59, 23.39], [-1.9, 1.9, 23.39], [5.7, 7.59, 24.55], [3.71, 9.51, 27.18], [3.65, 7.74, 28.46], [5.69, 9.48, 28.22], [5.64, 7.68, 29.45], [3.73, 5.7, 52.68], [0.08, 5.74, 52.68], [-1.48, 5.49, 51.47], [5.29, 5.93, 51.47], [-5.69, 5.72, 51.12], [1.9, 5.72, 51.68], [-0.25, 12.91, 50.89], [1.84, 3.75, 50.58], [1.97, 7.68, 50.58], [-3.53, 6.12, 50.89], [5.61, 7.78, 50.55], [-1.8, 3.65, 50.55], [-0.17, 5.79, 49.84], [-5.87, 7.39, 49.96], [3.99, 5.63, 49.84], [2.09, 11.64, 49.96], [3.76, 7.71, 49.37], [0.06, 3.71, 49.37], [-3.86, 7.5, 49.18], [0.08, 11.53, 49.18], [-3.45, 3.97, 49.25], [3.37, 3.76, 49.16], [7.27, 7.45, 49.25], [0.44, 7.66, 49.16], [0.08, 1.75, 48.32], [-1.79, 7.61, 48.38], [3.73, 9.67, 48.32], [-1.98, 11.42, 48.38], [-4.05, 5.8, 47.96], [0.27, 13.22, 47.96], [2.06, 7.31, 47.86], [1.76, 4.12, 47.86], [0.26, 9.62, 48.02], [-1.8, 4.0, 47.72], [5.62, 7.42, 47.73], [-4.03, 9.4, 48.02], [-1.89, 9.51, 47.21], [-1.89, 1.91, 47.08], [1.63, 2.15, 46.79], [-1.67, 13.06, 46.8], [2.19, 9.27, 46.79], [-2.11, 5.96, 46.8], [1.91, 5.71, 46.4], [-5.69, 5.71, 46.44], [-0.2, 5.6, 45.77], [1.79, 11.19, 45.77], [-5.57, 7.83, 45.77], [4.03, 5.82, 45.77], [4.12, 9.42, 45.59], [-0.3, 2.01, 45.59], [-1.97, 7.91, 45.59], [-1.81, 11.11, 45.59], [-0.04, 13.43, 45.2], [1.79, 7.68, 45.2], [-3.73, 5.58, 45.2], [2.03, 3.74, 45.2], [-3.78, 7.61, 44.33], [0.01, 11.41, 44.33], [3.81, 7.61, 44.34], [0.01, 3.81, 44.34], [4.04, 4.06, 44.34], [3.58, 11.16, 44.33], [-0.22, 7.37, 44.34], [0.25, 0.26, 44.34], [0.07, 9.38, 43.47], [5.83, 7.54, 43.47], [-3.85, 9.64, 43.47], [-2.01, 3.89, 43.47], [3.5, 5.81, 43.08], [0.32, 5.62, 43.08], [-5.6, 7.31, 43.08], [1.83, 11.71, 43.08], [0.23, 2.03, 42.9], [-1.77, 11.63, 42.9], [-2.0, 7.39, 42.9], [3.59, 9.4, 42.9], [-1.89, 1.92, 42.25], [-1.89, 9.51, 42.26], [1.66, 9.76, 41.92], [-1.63, 5.46, 41.91], [-5.43, 9.26, 41.92], [5.45, 5.96, 41.91], [-5.68, 5.71, 41.59], [1.91, 5.71, 41.58], [-0.2, 13.2, 40.94], [1.79, 3.59, 40.93], [2.03, 7.83, 40.93], [-3.57, 5.82, 40.94], [-3.48, 9.42, 40.76], [-0.3, 9.6, 40.76], [5.63, 7.91, 40.75], [-1.81, 3.51, 40.75], [-0.04, 5.84, 40.36], [-5.81, 7.68, 40.36], [3.87, 5.58, 40.37], [2.03, 11.33, 40.36], [3.81, 7.61, 39.5], [0.01, 3.81, 39.5], [-3.78, 7.61, 39.5], [0.01, 11.41, 39.5], [-3.55, 4.06, 39.5], [-4.02, 11.16, 39.5], [-0.22, 14.96, 39.5], [0.25, 7.85, 39.5], [0.07, 1.79, 38.63], [-1.76, 7.54, 38.63], [3.75, 9.64, 38.63], [-2.01, 11.48, 38.63], [-4.09, 5.81, 38.24], [0.32, 13.21, 38.24], [1.99, 7.31, 38.24], [1.83, 4.11, 38.24], [0.23, 9.62, 38.06], [-1.77, 4.03, 38.06], [5.59, 7.39, 38.06], [-4.0, 9.4, 38.06], [-1.89, 9.51, 37.47], [-1.89, 1.92, 37.4], [1.67, 2.14, 37.06], [-1.61, 13.08, 37.05], [2.15, 9.28, 37.06], [-2.17, 5.94, 37.05], [1.91, 5.71, 36.64], [-5.69, 5.71, 36.73], [-0.22, 5.59, 35.81], [1.79, 11.21, 36.07], [-5.57, 7.81, 36.07], [4.03, 5.84, 35.81], [4.08, 9.45, 35.88], [-0.27, 1.98, 35.88], [-2.03, 7.94, 35.98], [-1.75, 11.08, 35.98], [-0.07, 13.48, 35.5], [1.8, 7.67, 35.47], [-3.71, 5.54, 35.5], [2.02, 3.76, 35.46], [-3.77, 7.51, 34.51], [-0.01, 11.51, 34.51], [3.88, 7.79, 34.62], [-0.07, 3.64, 34.62], [-3.4, 11.47, 34.73], [3.5, 11.21, 34.52], [-0.38, 7.55, 34.73], [-7.28, 7.81, 34.52], [0.09, 9.4, 33.76], [5.85, 7.87, 33.78], [-3.87, 9.62, 33.76], [-2.03, 3.56, 33.78], [-5.56, 7.45, 33.28], [1.78, 11.57, 33.28], [0.32, 2.16, 33.02], [-1.84, 11.55, 33.33], [-1.94, 7.47, 33.33], [3.5, 9.26, 33.02], [-1.89, 1.92, 32.53], [-1.89, 9.51, 32.55], [1.49, 9.84, 32.2], [-5.27, 9.18, 32.19], [-3.43, 9.09, 31.03], [-0.35, 9.91, 31.03]], "relaxed_positions_A": [[-3.8, 5.7, 7.8], [3.79, 11.4, 8.96], [-1.9, 5.7, 8.96], [-1.9, 3.8, 10.11], [-3.8, 5.7, 12.7], [-3.8, 3.8, 13.85], [-1.9, 5.7, 13.85], [-1.9, 3.8, 15.01], [-3.8, 5.7, 17.47], [-3.8, 3.8, 18.62], [-1.9, 5.7, 18.62], [-1.9, 3.8, 19.78], [-3.8, 5.7, 22.24], [-3.8, 3.8, 23.39], [-1.9, 5.7, 23.39], [-1.9, 3.8, 24.55], [-3.69, 5.69, 27.17], [3.78, 11.36, 28.3], [-1.8, 5.42, 28.19], [-1.85, 3.69, 29.34], [-3.8, 9.5, 7.8], [-3.8, 7.6, 8.96], [-1.9, 9.5, 8.96], [-1.9, 7.6, 10.11], [-3.8, 9.49, 12.7], [-3.8, 7.59, 13.85], [-1.9, 9.49, 13.85], [-1.9, 7.59, 15.01], [-3.8, 9.49, 17.47], [-3.8, 7.59, 18.62], [-1.9, 9.49, 18.62], [-1.9, 7.59, 19.78], [-3.8, 9.49, 22.24], [-3.8, 7.59, 23.39], [-1.9, 9.49, 23.39], [-1.9, 7.59, 24.55], [-3.69, 9.51, 27.21], [-3.74, 7.48, 28.43], [-1.89, 9.5, 28.53], [-2.12, 7.75, 29.82], [-0.0, 1.9, 7.8], [7.59, 7.6, 8.96], [1.89, 1.9, 8.96], [-5.7, 7.6, 10.11], [0.0, 1.9, 12.7], [0.0, 0.0, 13.85], [1.9, 1.9, 13.85], [-5.7, 7.59, 15.01], [0.0, 1.9, 17.47], [0.0, 0.0, 18.62], [1.9, 1.9, 18.62], [-5.7, 7.59, 19.78], [0.0, 1.9, 22.24], [0.0, 0.0, 23.39], [1.9, 1.9, 23.39], [-5.7, 7.59, 24.55], [0.1, 1.88, 27.08], [0.02, 0.03, 28.3], [-5.6, 9.37, 28.24], [-5.7, 7.56, 29.4], [-0.0, 5.7, 7.8], [-0.01, 3.8, 8.96], [1.89, 5.7, 8.96], [1.89, 3.8, 10.11], [0.0, 5.7, 12.7], [0.0, 3.8, 13.85], [1.9, 5.7, 13.85], [1.9, 3.8, 15.01], [0.0, 5.7, 17.47], [0.0, 3.8, 18.62], [1.9, 5.7, 18.62], [1.9, 3.8, 19.78], [0.0, 5.7, 22.24], [0.0, 3.8, 23.39], [1.9, 5.7, 23.39], [1.9, 3.8, 24.55], [0.07, 5.69, 27.21], [0.14, 3.65, 28.38], [1.9, 5.7, 28.6], [2.0, 3.7, 29.45], [-0.0, 9.5, 7.8], [-0.01, 7.6, 8.96], [1.89, 9.5, 8.96], [1.89, 7.6, 10.11], [0.0, 9.49, 12.7], [0.0, 7.59, 13.85], [1.9, 9.49, 13.85], [1.9, 7.59, 15.01], [0.0, 9.49, 17.47], [0.0, 7.59, 18.62], [1.9, 9.49, 18.62], [1.9, 7.59, 19.78], [0.0, 9.49, 22.24], [0.0, 7.59, 23.39], [1.9, 9.49, 23.39], [1.9, 7.59, 24.55], [-0.1, 9.49, 27.21], [0.13, 7.6, 28.18], [1.8, 9.62, 28.25], [1.8, 7.69, 29.46], [-0.0, 13.29, 7.8], [-0.01, 11.4, 8.96], [1.89, 13.29, 8.96], [1.89, 11.4, 10.11], [0.0, 13.29, 12.7], [0.0, 11.39, 13.85], [1.9, 13.29, 13.85], [1.9, 11.39, 15.01], [0.0, 13.29, 17.47], [0.0, 11.39, 18.62], [1.9, 13.29, 18.62], [1.9, 11.39, 19.78], [0.0, 13.29, 22.24], [0.0, 11.39, 23.39], [1.9, 13.29, 23.39], [1.9, 11.39, 24.55], [-0.09, 13.3, 27.17], [-0.04, 11.51, 28.43], [-5.69, 5.7, 28.33], [1.91, 11.43, 29.4], [3.79, 5.7, 7.8], [3.79, 3.8, 8.96], [5.69, 5.7, 8.96], [-1.9, 11.4, 10.11], [3.8, 5.7, 12.7], [3.8, 3.8, 13.85], [5.7, 5.7, 13.85], [-1.9, 11.39, 15.01], [3.8, 5.7, 17.47], [3.8, 3.8, 18.62], [5.7, 5.7, 18.62], [-1.9, 11.39, 19.78], [3.8, 5.7, 22.24], [3.8, 3.8, 23.39], [5.7, 5.7, 23.39], [-1.9, 11.39, 24.55], [3.72, 5.71, 27.21], [3.67, 3.8, 28.19], [5.6, 5.97, 28.18], [-1.66, 11.25, 29.82], [3.79, 9.5, 7.8], [3.79, 7.6, 8.96], [5.69, 9.5, 8.96], [5.69, 7.6, 10.11], [3.8, 9.49, 12.7], [3.8, 7.59, 13.85], [-1.9, 1.9, 13.85], [5.7, 7.59, 15.01], [3.8, 9.49, 17.47], [3.8, 7.59, 18.62], [-1.9, 1.9, 18.62], [5.7, 7.59, 19.78], [3.8, 9.49, 22.24], [3.8, 7.59, 23.39], [-1.9, 1.9, 23.39], [5.7, 7.59, 24.55], [3.7, 9.51, 27.08], [3.65, 7.74, 28.38], [5.7, 9.49, 28.12], [5.65, 7.7, 29.34], [3.72, 5.7, 52.55], [0.08, 5.74, 52.55], [-1.49, 5.49, 51.34], [5.29, 5.93, 51.34], [-5.69, 5.72, 50.99], [1.9, 5.72, 51.55], [-0.25, 12.91, 50.76], [1.83, 3.74, 50.45], [1.97, 7.68, 50.45], [-3.53, 6.12, 50.76], [5.61, 7.77, 50.42], [-1.8, 3.65, 50.42], [-0.18, 5.79, 49.71], [-5.87, 7.38, 49.83], [3.98, 5.63, 49.71], [2.09, 11.64, 49.83], [3.75, 7.71, 49.24], [0.05, 3.71, 49.24], [-3.86, 7.49, 49.05], [0.07, 11.53, 49.05], [-3.46, 3.97, 49.12], [3.37, 3.76, 49.03], [7.26, 7.45, 49.12], [0.43, 7.66, 49.03], [0.08, 1.75, 48.19], [-1.8, 7.61, 48.25], [3.73, 9.67, 48.19], [-1.99, 11.42, 48.25], [-4.05, 5.8, 47.83], [0.27, 13.22, 47.83], [2.05, 7.31, 47.73], [1.75, 4.12, 47.73], [0.25, 9.62, 47.89], [-1.81, 4.0, 47.59], [5.61, 7.42, 47.59], [-4.04, 9.4, 47.89], [-1.89, 9.51, 47.08], [-1.89, 1.91, 46.95], [1.62, 2.15, 46.66], [-1.67, 13.06, 46.67], [2.18, 9.27, 46.66], [-2.11, 5.96, 46.67], [1.9, 5.71, 46.27], [-5.69, 5.71, 46.31], [-0.21, 5.6, 45.64], [1.79, 11.18, 45.64], [-5.57, 7.83, 45.64], [4.02, 5.82, 45.64], [4.11, 9.41, 45.46], [-0.3, 2.01, 45.46], [-1.97, 7.91, 45.46], [-1.81, 11.11, 45.46], [-0.05, 13.43, 45.07], [1.78, 7.68, 45.07], [-3.73, 5.58, 45.07], [2.03, 3.74, 45.07], [-3.79, 7.61, 44.2], [0.01, 11.41, 44.2], [3.8, 7.61, 44.21], [0.01, 3.81, 44.21], [4.04, 4.06, 44.2], [3.57, 11.16, 44.2], [-0.23, 7.37, 44.2], [0.24, 0.26, 44.2], [0.07, 9.38, 43.34], [5.83, 7.54, 43.34], [-3.85, 9.64, 43.34], [-2.01, 3.88, 43.34], [3.5, 5.8, 42.95], [0.31, 5.62, 42.95], [-5.61, 7.31, 42.95], [1.83, 11.7, 42.95], [0.22, 2.02, 42.77], [-1.78, 11.63, 42.77], [-2.01, 7.39, 42.77], [3.59, 9.4, 42.77], [-1.89, 1.91, 42.12], [-1.89, 9.51, 42.13], [1.65, 9.76, 41.79], [-1.64, 5.46, 41.78], [-5.44, 9.26, 41.79], [5.45, 5.96, 41.78], [-5.69, 5.71, 41.45], [1.91, 5.71, 41.45], [-0.21, 13.19, 40.81], [1.79, 3.59, 40.8], [2.02, 7.83, 40.8], [-3.57, 5.82, 40.8], [-3.48, 9.41, 40.63], [-0.3, 9.6, 40.62], [5.62, 7.91, 40.62], [-1.81, 3.51, 40.62], [-0.05, 5.84, 40.23], [-5.81, 7.68, 40.23], [3.86, 5.58, 40.23], [2.03, 11.33, 40.23], [3.8, 7.61, 39.37], [0.01, 3.81, 39.37], [-3.79, 7.61, 39.37], [0.01, 11.41, 39.37], [-3.56, 4.06, 39.37], [-4.02, 11.16, 39.37], [-0.23, 14.96, 39.37], [0.24, 7.85, 39.37], [0.07, 1.78, 38.5], [-1.77, 7.54, 38.5], [3.74, 9.64, 38.5], [-2.01, 11.48, 38.5], [-4.1, 5.8, 38.11], [0.31, 13.21, 38.11], [1.99, 7.31, 38.11], [1.83, 4.11, 38.11], [0.22, 9.62, 37.93], [-1.78, 4.03, 37.93], [5.58, 7.39, 37.93], [-4.01, 9.4, 37.93], [-1.89, 9.51, 37.35], [-1.89, 1.91, 37.28], [1.67, 2.15, 36.94], [-1.6, 13.08, 36.92], [2.14, 9.27, 36.94], [-2.18, 5.94, 36.93], [1.9, 5.71, 36.51], [-5.69, 5.71, 36.61], [-0.22, 5.59, 35.71], [1.8, 11.2, 35.97], [-5.59, 7.81, 35.97], [4.03, 5.83, 35.71], [4.07, 9.43, 35.79], [-0.26, 1.99, 35.79], [-2.03, 7.92, 35.89], [-1.75, 11.09, 35.89], [-0.06, 13.47, 35.4], [1.8, 7.65, 35.37], [-3.73, 5.55, 35.4], [2.01, 3.77, 35.37], [-3.77, 7.53, 34.44], [-0.01, 11.49, 34.44], [3.88, 7.79, 34.53], [-0.07, 3.63, 34.53], [-3.39, 11.47, 34.63], [3.49, 11.19, 34.44], [-0.4, 7.54, 34.63], [-7.28, 7.82, 34.44], [0.07, 9.4, 33.7], [5.85, 7.89, 33.75], [-3.85, 9.62, 33.7], [-2.04, 3.53, 33.75], [-5.55, 7.48, 33.23], [1.77, 11.53, 33.23], [0.31, 2.14, 32.98], [-1.82, 11.53, 33.27], [-1.96, 7.49, 33.28], [3.49, 9.27, 32.98], [-1.89, 1.91, 32.48], [-1.89, 9.51, 32.48], [1.48, 9.83, 32.13], [-5.26, 9.18, 32.13], [-3.42, 9.1, 30.99], [-0.36, 9.9, 30.99]], "largest_force_eV_per_A": 0.038}, "notes_on_the_results": {"known_limit": "Where our DFT code holds a lanthanide's 4f shell in the core, it uses pslibrary's PAW files with an added f projector. That projector was set by agreement with VASP, so a repeat in VASP isn't wholly independent. ", "warnings": ["r²SCAN all but closes SnO's gap, so its edges are less sure.", "In the slab of Lu₂O₃, the elements' potentials have shifted from the bulk's by amounts that differ by 0.36 eV, and their mean places its edges.", "Alone, the slab of Lu₂O₃ has states deep in its gap, as a face that isn't fully reconstructed does. Its bare levels, the dipole and the work may therefore be far from a real surface's, and so may the line-up where the crystals hardly bond."]}, "run_times": ["structure search with the learned potential PET-MAD and D3 (320 atoms): 784 s on 16 vCPUs (Intel Xeon).", "r²SCAN+rVV10 potentials and edges of a bulk crystal in our DFT code (4 atoms): 7 s on 16 vCPUs (Intel Xeon).", "HSE06 band edges of a bulk crystal in our DFT code (4 atoms): 8 s on 16 vCPUs (AMD EPYC).", "r²SCAN+rVV10 potentials and edges of a bulk crystal in our DFT code (40 atoms): 13 s on 16 vCPUs (AMD EPYC).", "HSE06 band edges of a bulk crystal in our DFT code (40 atoms): 102 s on 60 vCPUs (AMD EPYC).", "r²SCAN+rVV10 relaxation of a slab in our DFT code, 5 runs (320 atoms): 4,552 to 9,259 s each on 60 vCPUs (AMD EPYC, Intel Xeon).", "r²SCAN+rVV10 single point of a slab in our DFT code, 2 runs (320 atoms): 1,545 to 2,505 s each on 60 vCPUs (Intel Xeon).", "r²SCAN+rVV10 relaxation of a slab in our DFT code (160 atoms): 476 s on 16 vCPUs (Intel Xeon).", "r²SCAN+rVV10 single point of a slab in our DFT code (160 atoms): 120 s on 16 vCPUs (Intel Xeon).", "r²SCAN+rVV10 relaxation of a slab in our DFT code, 2 runs (160 atoms): 883 to 969 s each on 16 vCPUs (AMD EPYC).", "r²SCAN+rVV10 single point of a slab in our DFT code, 2 runs (160 atoms): 354 to 366 s each on 16 vCPUs (AMD EPYC)."]}